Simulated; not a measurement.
{"subject": "Diffusion of S in place of Si, with one Si vacancy, along the coincidence interface of C54 TiSi2(001) with two sheets of graphene", "series": ["Vacancies, alone or with a guest, diffusing along the coincidence interface of C54 TiSi2(001) with two sheets of graphene, in which the moving element changes", "Diffusion of S in place of Si, with one Si vacancy, along interfaces of TiSi2 (C54), in which the liner or cap changes"], "method": "Plane-wave PAW r²SCAN+rVV10, at a cutoff of 390 eV, with no spin–orbit coupling, zero-point energy, tunnelling or entropy. The periodic cell has 111 sites and one defect, 8.2 Å from its images. Its size is fixed, as are the atoms at its second interface, 16.0 Å away through the TiSi2 and 6.6 Å on the other side. The sheets were kept from sliding as a whole. The perfect crystal's cell has 96 sites, and meshes that are about as dense. A learned potential proposed the defect's forms and the hops between them, some of several atoms at once, from 4.5 Å into the TiSi2, where heights are negative, to 1.0 Å beyond the interface. The guest wasn't tried on the sites of the C or inside that, where it may lie lower. An optimiser of ours then relaxed on r²SCAN+rVV10's forces the forms that might be lowest, and the forms and saddles of the lowest routes, aiming at 0.03 eV/Å, on 6 k-points and with a Gaussian smearing of 0.25 eV. Those runs had no spin. It passed by those of the host's hops that the potential, corrected by the case's DFT results, put about 0.3 eV or more under their route's top. Hops in which atoms pass from site to site in a ring round the cell, or that take an antisite about half its width from the rest of the defect, were left out. Each relaxed hop was traced from end to end, in steps that move no atom by more than about 1 Å, so a short one may have no points but its ends and its top. No frequencies were calculated. Each energy is a single point on 41 k-points, with a search for lower electronic states, extrapolated from a smearing of 0.15 eV. There the program solves a few k-points and interpolates to the rest, and the search's trials take a coarser mesh. The other methods are such single points on r²SCAN+rVV10's deciding structures, on 41 k-points, scaled to their own volume of TiSi2: rev-vdW-DF2 (390 eV, lengths × 1.0059) and RPBE+D4 (390 eV, lengths × 0.9936). Lengths, charges and moments are r²SCAN+rVV10's. A route is a chain of hops that carries S on without end, at least partly along the named direction, and its migration barrier is its highest point over that defect's lowest form. A guest and its vacancy or extra atom travel together, within about half the cell's width, so routes on which they part are left out. Of the host's atoms only Si was sent from site to site, so forms and routes with antisites weren't sought, though any that turned up count. They could raise or lower the barrier. Each migration barrier counts from the lowest state in its own cell, so where the interface binds the mover it can have a higher one than the crystal and still carry more.", "known_errors": "In random cases without a gap, a second search, twice as hard and on another potential, changed the easiest direction's value by 0.03 eV on average (2% of the mean value), and by over 0.1 eV in 4 of 32, and the other direction's by 0.02 eV on average (1% of the mean value), and by over 0.1 eV in 3 of 32. In tests, mostly of metals' grain boundaries, a new search in a cell of about twice the area changed the easiest direction's value by 0.15 eV on average (8% of the mean value), and by over 0.1 eV in 7 of 12, and the other direction's by 0.13 eV on average (6% of the mean value), and by over 0.1 eV in 3 of 11. One ordered boundary or interface at 0 K isn't a real one, which is more disordered and has many routes. ", "lab_check": "This sort missed its lab check, of activation energies along wires' interfaces. Differences between liners or caps were off by 0.39 eV, or 128% of their measured size. Real liners and caps are often amorphous, and ours are crystals.", "clean_interface": {"method": "r²SCAN+rVV10", "surface_cells_of_wire_and_partner": [1, 4], "angle_between_their_shortest_lattice_vectors_deg": 0.1, "wire_strain_percent": 0, "partner_principal_strains_percent": [-2.8, -3.4], "wire_thickness_A": 16.0, "partner_thickness_A": 6.6, "wire_atoms_in_a_full_layer": 9, "wire_atoms_added_at_the_interface": 0, "wires_outer_layers": [{"atoms": 1, "spacing_from_the_partners_first_layer_A": 2.15}, {"atoms": 8, "spacing_from_the_partners_first_layer_A": 3.26}], "pairs_across_the_interface": {"Si-C": {"shortest_A": 3.19}, "Ti-C": {"shortest_A": 2.44, "within_2.83_A": {"pairs_per_nm2": 10.2, "mean_A": 2.48}}}, "work_of_parting_one_layer_within_the_wire_J_m2": 3.76, "found_by": "learned potentials' searches over translations and the number of the wire's formula units, with the lowest forms relaxed in r²SCAN+rVV10. The orientation and termination were chosen, and the interface was kept sharp.", "antisites": "The clean interface already has Si on a site of the crystal's Ti (2.0 Å from the plane). Sites here are named by their atoms in the clean cell. So a guest or vacancy in such an atom's place is really on the other sublattice, and its binding includes that antisite's removal, while the other element in its place restores the crystal's order."}, "doubts": ["Some of these results are doubtful; see the notes after them."], "in_the_perfect_crystal": [{"defect": "S in place of Si, with one Si vacancy", "searched": {"PET-MAD": {"starts": 48, "forms": 20, "paths": 65}, "r²SCAN+rVV10": {"forms": 8, "paths": 5, "further_tops_looked_at": 1}}, "forms": [{"form": "A", "S": {"neighbours_A": {"Ti": [2.46, 2.48, 2.57, 2.69, 2.74], "Si": [2.63, 2.71, 2.86, 2.93]}, "next_atom_beyond_those_A": 3.17, "Voronoi_volume_A3": 15.4, "from_the_nearest_Si_site_A": 0.05, "Bader_charge_e": -1.17}, "emptiest_Si_site_before_it_was_emptied": {"neighbours_A": {"Si": [2.51, 2.51, 2.67, 2.78, 2.78, 3.19, 3.19, 3.19, 3.19], "Ti": [2.54, 2.54, 2.73, 2.73, 2.77]}, "next_atom_beyond_those_A": 4.17, "Voronoi_volume_A3": 13.9}, "nearest_atom_to_that_site_now_A": 2.46, "S_to_that_A": 2.49, "over_the_lowest_form_eV": {"r²SCAN+rVV10": 0.0}}, {"form": "B", "S": {"neighbours_A": {"Ti": [2.43, 2.5, 2.6, 2.64, 2.84], "Si": [2.54, 2.73, 2.82, 2.98]}, "next_atom_beyond_those_A": 3.13, "Voronoi_volume_A3": 15.1, "from_the_nearest_Si_site_A": 0.17, "Bader_charge_e": -1.2}, "emptiest_Si_site_before_it_was_emptied": {"neighbours_A": {"Si": [2.51, 2.51, 2.67, 2.78, 2.78, 3.19, 3.19, 3.19, 3.19], "Ti": [2.54, 2.54, 2.73, 2.73, 2.77]}, "next_atom_beyond_those_A": 4.17, "Voronoi_volume_A3": 13.9}, "nearest_atom_to_that_site_now_A": 2.49, "S_to_that_A": 2.62, "over_the_lowest_form_eV": {"r²SCAN+rVV10": 0.18}}, {"form": "C", "S": {"neighbours_A": {"Ti": [2.51, 2.51, 2.6, 2.6, 2.84], "Si": [2.58, 2.58, 2.96, 2.96]}, "next_atom_beyond_those_A": 3.2, "Voronoi_volume_A3": 15.6, "from_the_nearest_Si_site_A": 0.15, "Bader_charge_e": -1.16}, "emptiest_Si_site_before_it_was_emptied": {"neighbours_A": {"Si": [2.51, 2.51, 2.67, 2.78, 2.78, 3.19, 3.19, 3.19, 3.19], "Ti": [2.54, 2.54, 2.73, 2.73, 2.77]}, "next_atom_beyond_those_A": 4.17, "Voronoi_volume_A3": 13.9}, "nearest_atom_to_that_site_now_A": 2.52, "S_to_that_A": 2.52, "over_the_lowest_form_eV": {"r²SCAN+rVV10": 0.5}}, {"form": "D", "S": {"neighbours_A": {"Ti": [2.47, 2.48, 2.63, 2.66, 2.73], "Si": [2.62, 2.63, 2.75, 2.92, 2.92]}, "next_atom_beyond_those_A": 3.2, "Voronoi_volume_A3": 14.1, "from_the_nearest_Si_site_A": 0.04, "Bader_charge_e": -1.15}, "emptiest_Si_site_before_it_was_emptied": {"neighbours_A": {"Si": [2.51, 2.51, 2.67, 2.78, 2.78, 3.19, 3.19, 3.19, 3.19], "Ti": [2.54, 2.54, 2.73, 2.73, 2.77]}, "next_atom_beyond_those_A": 4.17, "Voronoi_volume_A3": 13.9}, "nearest_atom_to_that_site_now_A": 2.51, "S_to_that_A": 4.71, "over_the_lowest_form_eV": {"r²SCAN+rVV10": 0.6}}], "main_hops": [{"hop": 1, "between_forms": ["B", "B"], "atoms_that_move_A": [["S", 2.46]], "S_at_the_top": {"neighbours_A": {"Si": [2.38, 2.57], "Ti": [2.44, 2.44, 2.47, 2.63]}, "next_atom_beyond_those_A": 3.25, "Voronoi_volume_A3": 16.5, "Bader_charge_e": -1.29}, "top_over_its_two_ends_eV": {"r²SCAN+rVV10": [0.45, 0.45]}, "top_over_the_lowest_form_eV": {"r²SCAN+rVV10": 0.64}}, {"hop": 2, "between_forms": ["one that isn't listed", "D"], "atoms_that_move_A": [["Si", 2.57]], "Si_at_the_top": {"neighbours_A": {"Si": [2.29, 2.44], "Ti": [2.5, 2.51, 2.59, 2.7]}, "next_atom_beyond_those_A": 3.21, "Voronoi_volume_A3": 16.6, "Bader_charge_e": -0.7}, "top_over_the_lowest_form_eV": {"r²SCAN+rVV10": 0.9}}, {"hop": 3, "between_forms": ["C", "D"], "atoms_that_move_A": [["Si", 2.56]], "Si_at_the_top": {"neighbours_A": {"Si": [2.3, 2.37], "Ti": [2.49, 2.51, 2.53, 2.76]}, "next_atom_beyond_those_A": 3.07, "Voronoi_volume_A3": 16.7, "Bader_charge_e": -0.74}, "top_over_its_two_ends_eV": {"r²SCAN+rVV10": [0.41, 0.31]}, "top_over_the_lowest_form_eV": {"r²SCAN+rVV10": 0.91}}], "lowest_route_in_any_direction": {"hops_in_a_repeat": 18, "repeat_A": 4.77, "highest_hop": 3, "migration_barrier_eV": {"r²SCAN+rVV10": 0.91, "rev-vdW-DF2": 0.81, "RPBE+D4": 1.07}}}], "at_the_interface": [{"defect": "S in place of Si, with one Si vacancy", "searched": {"PET-MAD": {"starts": 164, "forms": 135, "paths": 253}, "r²SCAN+rVV10": {"forms": 32, "paths": 19, "further_tops_looked_at": 9}}, "forms": [{"form": "A", "S": {"height_A": -1.28, "neighbours_A": {"Ti": [2.33, 2.34, 2.4]}, "next_atom_beyond_those_A": 3.05, "Voronoi_volume_A3": 22.0, "from_the_nearest_Si_site_A": 1.23, "Bader_charge_e": -1.15}, "emptiest_Si_site_before_it_was_emptied": {"height_A": -1.58, "neighbours_A": {"Si": [2.5, 2.57, 2.83, 2.88, 3.16], "Ti": [2.57, 2.65, 2.69, 2.75]}, "next_atom_beyond_those_A": 3.26, "Voronoi_volume_A3": 16.7}, "nearest_atom_to_that_site_now_A": 1.33, "S_to_that_A": 1.33, "over_the_lowest_form_eV": {"r²SCAN+rVV10": 0.0}}, {"form": "B", "S": {"height_A": -1.39, "neighbours_A": {"Si": [2.37], "Ti": [2.38, 2.42, 2.49]}, "next_atom_beyond_those_A": 3.04, "Voronoi_volume_A3": 19.0, "from_the_nearest_Si_site_A": 0.4, "Bader_charge_e": -1.16}, "emptiest_Si_site_before_it_was_emptied": {"height_A": -1.56, "neighbours_A": {"Si": [2.52, 2.53, 2.85, 2.98], "Ti": [2.6, 2.64, 2.65, 2.69]}, "next_atom_beyond_those_A": 3.19, "Voronoi_volume_A3": 16.3}, "nearest_atom_to_that_site_now_A": 1.72, "S_to_that_A": 3.14, "host_atoms_well_off_their_sites": 1, "over_the_lowest_form_eV": {"r²SCAN+rVV10": 0.51}}, {"form": "C", "S": {"height_A": -1.43, "neighbours_A": {"Ti": [2.42, 2.48, 2.52, 2.74], "Si": [2.62, 2.83]}, "next_atom_beyond_those_A": 3.09, "Voronoi_volume_A3": 17.3, "from_the_nearest_Si_site_A": 0.3, "Bader_charge_e": -1.16}, "emptiest_Si_site_before_it_was_emptied": {"height_A": -1.56, "neighbours_A": {"Si": [2.5, 2.63], "Ti": [2.54, 2.58, 2.65]}, "next_atom_beyond_those_A": 2.98, "Voronoi_volume_A3": 18.5}, "nearest_atom_to_that_site_now_A": 2.48, "S_to_that_A": 3.25, "over_the_lowest_form_eV": {"r²SCAN+rVV10": 0.56}}], "main_hops": [{"hop": 1, "between_forms": ["one that isn't listed", "one that isn't listed"], "atoms_that_move_A": [["S", 3.22]], "S_at_the_top": {"height_A": -1.74, "neighbours_A": {"Ti": [2.29, 2.61], "Si": [2.51, 2.67, 2.85]}, "next_atom_beyond_those_A": 3.28, "Voronoi_volume_A3": 21.1, "Bader_charge_e": -1.03, "moment_muB": -0.0}, "top_over_the_lowest_form_eV": {"r²SCAN+rVV10": 2.52}}, {"hop": 2, "between_forms": ["B", "C"], "atoms_that_move_A": [["S", 3.4], ["Si", 1.05]], "S_at_the_top": {"height_A": -2.08, "neighbours_A": {"Si": [2.26, 2.44, 2.81], "Ti": [2.35, 2.58]}, "next_atom_beyond_those_A": 3.13, "Voronoi_volume_A3": 20.3, "Bader_charge_e": -1.25}, "top_over_its_two_ends_eV": {"r²SCAN+rVV10": [2.06, 2.01]}, "top_over_the_lowest_form_eV": {"r²SCAN+rVV10": 2.57}}, {"hop": 3, "between_forms": ["one that isn't listed", "one that isn't listed"], "atoms_that_move_A": [["S", 2.95], ["Si", 0.86]], "S_at_the_top": {"height_A": -1.25, "neighbours_A": {"Si": [2.32], "Ti": [2.35, 2.4]}, "next_atom_beyond_those_A": 2.99, "Voronoi_volume_A3": 21.2, "Bader_charge_e": -1.17, "moment_muB": -0.01}, "top_over_the_lowest_form_eV": {"r²SCAN+rVV10": 2.62}}], "lowest_route_along_[110]": {"hops_in_a_repeat": 23, "repeat_A": {"[110]": 7.1, "the normal to [110]": 4.12}, "highest_hop": 3, "migration_barrier_eV": {"r²SCAN+rVV10": 2.62, "rev-vdW-DF2": 2.37, "RPBE+D4": 2.18}}, "lowest_route_along_the_normal_to_[110]": {"hops_in_a_repeat": 23, "repeat_A": {"[110]": 7.1, "the normal to [110]": 4.12}, "highest_hop": 3, "migration_barrier_eV": {"r²SCAN+rVV10": 2.62, "rev-vdW-DF2": 2.37, "RPBE+D4": 2.18}}}], "result": {"in the perfect crystal": {"migration_barrier_eV": {"r²SCAN+rVV10": 0.91, "rev-vdW-DF2": 0.81, "RPBE+D4": 1.07}}, "along [110]": {"migration_barrier_eV": {"r²SCAN+rVV10": 2.62, "rev-vdW-DF2": 2.37, "RPBE+D4": 2.18}}, "along the normal to [110]": {"migration_barrier_eV": {"r²SCAN+rVV10": 2.62, "rev-vdW-DF2": 2.37, "RPBE+D4": 2.18}}, "segregation_energy_eV_negative_if_bound": {"r²SCAN+rVV10": -3.03, "rev-vdW-DF2": -2.67, "RPBE+D4": -2.84}, "easiest_top_over_the_lowest_state_in_the_perfect_crystal_eV": {"r²SCAN+rVV10": -0.41, "rev-vdW-DF2": -0.3, "RPBE+D4": -0.66}, "easiest_direction_less_the_perfect_crystal_eV": {"r²SCAN+rVV10": 1.71, "rev-vdW-DF2": 1.56, "RPBE+D4": 1.12}, "agreement": "The methods agree on the sign. In r²SCAN+rVV10, rev-vdW-DF2 and RPBE+D4 the migration barrier is higher along the interface. They span 0.59 eV, or 35% of the largest.", "with_the_segregation_energy_counted": {"about": "That difference plus the segregation energy is the change in the activation energy of the flux that this defect carries, while it's dilute and in equilibrium with the perfect crystal. A strongly bound one soon fills its sites, and then gains less. Another defect may carry more.", "easiest_direction_less_the_perfect_crystal_eV": {"r²SCAN+rVV10": -1.32, "rev-vdW-DF2": -1.11, "RPBE+D4": -1.72}, "agreement": "The methods agree on the sign. In r²SCAN+rVV10, rev-vdW-DF2 and RPBE+D4 that flux has a lower activation energy along the interface. They span 0.61 eV, or 35% of the largest."}, "log10_rates": {"about": "The common logarithm of (kT/h) exp(−E/kT), per second, with that migration barrier as E. The prefactor is assumed, and entropies and correlation are left out, so it may be off by a few powers of ten. It's for a defect that is already there.", "at_100_C": {"easiest direction": {"r²SCAN+rVV10": -22.5, "rev-vdW-DF2": -19.1, "RPBE+D4": -16.6, "spread": 5.9}, "perfect crystal": {"r²SCAN+rVV10": 0.6, "rev-vdW-DF2": 2.0, "RPBE+D4": -1.6, "spread": 3.6}}, "at_400_C": {"easiest direction": {"r²SCAN+rVV10": -6.5, "rev-vdW-DF2": -4.6, "RPBE+D4": -3.2, "spread": 3.3}, "perfect crystal": {"r²SCAN+rVV10": 6.3, "rev-vdW-DF2": 7.1, "RPBE+D4": 5.1, "spread": 2.0}}}}, "structures": {"of": "S in place of Si, with one Si vacancy, at the interface, relaxed in r²SCAN+rVV10", "cell_A": [[7.103, 4.1253, 0.0], [-7.1453, 4.1253, 0.0], [0.7723, -0.3913, 22.6461]], "interface_at_z_A": 11.32, "symbols": "Ti Ti Ti C C C C C C C C C C C C C C C C C C C C C C C C Si Si Si Si Si Si Ti Ti Ti Ti Ti Ti Ti Ti Ti Ti Ti Ti Ti Ti Ti Ti Ti Ti C C C C C C C C C C C C C C C C C C C C C C C C Si Si Si Si Si Si Si Si Si Si Si Si Si Si Si Si Si Si Si Si Si Si Si Si Si Si Si Si Si Si Si Si Si Si S", "lowest_form_A": [[5.09, 2.51, 19.55], [2.7, 6.63, 19.55], [0.35, 2.51, 19.55], [5.11, 3.87, 16.16], [3.92, 3.18, 16.2], [3.93, 1.81, 16.22], [2.75, 1.12, 16.25], [2.74, 3.87, 16.24], [1.55, 3.18, 16.24], [1.56, 1.81, 16.23], [0.37, 1.12, 16.19], [7.48, 3.87, 16.18], [6.3, 3.18, 16.14], [1.54, 5.94, 16.24], [0.35, 5.25, 16.19], [0.36, 3.87, 16.21], [-0.83, 3.18, 16.19], [-0.82, 1.81, 16.18], [5.1, 5.25, 16.18], [-0.84, 5.93, 16.16], [-2.02, 5.25, 16.19], [-2.02, 3.87, 16.21], [-3.2, 3.18, 16.25], [3.91, 5.93, 16.24], [2.73, 5.25, 16.25], [-4.39, 3.87, 16.27], [1.53, 7.31, 16.24], [-1.91, 3.84, 19.6], [0.21, 5.31, 19.6], [2.84, 3.84, 19.6], [4.98, 5.29, 19.6], [7.57, 3.85, 19.59], [2.6, 1.17, 19.6], [-3.24, 4.54, 21.66], [1.51, 4.55, 21.66], [6.26, 4.54, 21.67], [-1.64, 4.93, 1.18], [3.11, 4.93, 1.18], [0.76, 0.81, 1.18], [-2.82, 2.86, 3.3], [1.93, 2.86, 3.3], [-0.47, 6.98, 3.32], [-0.46, 2.85, 5.43], [4.32, 2.86, 5.38], [1.89, 6.97, 5.42], [5.45, 4.84, 7.64], [-4.03, 4.91, 7.65], [0.72, 4.97, 7.66], [0.78, 0.91, 9.67], [-1.77, 4.8, 9.65], [5.06, 4.1, 10.75], [3.91, 4.54, 12.88], [2.72, 5.23, 12.96], [2.74, 2.47, 12.96], [1.55, 3.16, 12.97], [1.54, 4.54, 12.92], [0.36, 5.23, 12.83], [0.37, 2.48, 12.98], [-0.82, 3.16, 12.97], [6.3, 4.54, 12.8], [5.1, 5.23, 12.89], [0.35, 6.6, 12.82], [-0.84, 7.29, 12.73], [-0.83, 4.53, 12.84], [-2.03, 5.22, 12.81], [-2.01, 2.48, 13.01], [-3.2, 3.17, 13.08], [-2.03, 6.6, 12.7], [3.92, 3.16, 12.8], [-3.2, 4.54, 13.03], [-4.39, 5.23, 13.06], [2.72, 6.6, 13.05], [1.53, 7.29, 12.98], [-5.58, 4.54, 13.03], [0.38, 1.1, 12.93], [-0.87, 3.15, 21.71], [-0.85, 5.94, 21.71], [3.88, 3.15, 21.71], [3.9, 5.94, 21.7], [1.48, 7.28, 21.7], [1.54, 1.82, 21.71], [-1.59, 2.19, 1.18], [0.71, 3.55, 1.18], [3.16, 2.19, 1.18], [5.46, 3.55, 1.19], [0.76, 6.32, 1.18], [-4.05, 3.55, 1.18], [-0.47, 1.47, 3.3], [-0.42, 4.24, 3.31], [-2.88, 5.58, 3.29], [4.32, 4.26, 3.29], [1.88, 5.59, 3.29], [-5.17, 4.25, 3.3], [6.67, 4.26, 5.45], [1.89, 1.45, 5.43], [-2.79, 4.24, 5.44], [-0.48, 5.57, 5.45], [1.93, 4.26, 5.44], [4.26, 5.58, 5.44], [-6.34, 3.66, 7.51], [0.77, 2.25, 7.56], [-1.74, 6.18, 7.49], [3.05, 3.4, 7.44], [-1.7, 3.42, 7.58], [3.04, 4.82, 9.3], [-3.95, 2.24, 7.5], [-1.53, 2.23, 9.83], [0.57, 3.45, 9.67], [-0.45, 6.94, 9.33], [3.09, 0.87, 10.04]], "top_of_the_easiest_route_A": [[5.09, 2.51, 19.55], [2.7, 6.63, 19.55], [0.35, 2.51, 19.55], [5.11, 3.87, 16.16], [3.92, 3.18, 16.2], [3.93, 1.81, 16.22], [2.75, 1.12, 16.25], [2.74, 3.87, 16.24], [1.55, 3.18, 16.24], [1.56, 1.81, 16.23], [0.37, 1.12, 16.19], [7.48, 3.87, 16.18], [6.3, 3.18, 16.14], [1.54, 5.94, 16.24], [0.35, 5.25, 16.19], [0.36, 3.87, 16.21], [-0.83, 3.18, 16.19], [-0.82, 1.81, 16.18], [5.1, 5.25, 16.18], [-0.84, 5.93, 16.16], [-2.02, 5.25, 16.19], [-2.02, 3.87, 16.21], [-3.2, 3.18, 16.25], [3.91, 5.93, 16.24], [2.73, 5.25, 16.25], [-4.39, 3.87, 16.27], [1.53, 7.31, 16.24], [-1.91, 3.84, 19.6], [0.21, 5.31, 19.6], [2.84, 3.84, 19.6], [4.98, 5.29, 19.6], [7.57, 3.85, 19.59], [2.6, 1.17, 19.6], [-3.22, 4.59, 21.67], [1.53, 4.59, 21.66], [6.28, 4.59, 21.68], [-1.62, 4.98, 1.19], [3.13, 4.98, 1.2], [0.78, 0.86, 1.18], [-2.78, 2.93, 3.3], [1.96, 2.94, 3.3], [-0.43, 7.05, 3.32], [-0.41, 2.93, 5.42], [4.34, 2.94, 5.5], [1.94, 7.07, 5.43], [5.52, 4.99, 7.57], [-3.96, 5.0, 7.48], [0.77, 4.98, 7.68], [0.78, 0.98, 9.74], [-1.65, 4.89, 9.68], [4.84, 3.87, 10.45], [3.92, 4.55, 12.75], [2.73, 5.23, 13.01], [2.74, 2.48, 12.93], [1.55, 3.16, 12.98], [1.54, 4.54, 13.09], [0.36, 5.24, 13.03], [0.38, 2.48, 12.75], [-0.82, 3.16, 12.83], [6.3, 4.53, 12.36], [5.09, 5.23, 12.54], [0.35, 6.6, 12.83], [-0.83, 7.28, 12.55], [-0.83, 4.53, 12.95], [-2.02, 5.22, 12.86], [-2.01, 2.48, 12.76], [-3.19, 3.16, 12.94], [-2.02, 6.6, 12.66], [3.92, 3.16, 12.75], [-3.2, 4.54, 12.95], [-4.4, 5.23, 12.91], [2.72, 6.6, 12.99], [1.53, 7.29, 12.87], [-5.57, 4.54, 12.74], [0.4, 1.11, 12.51], [-0.85, 3.19, 21.71], [-0.83, 5.98, 21.71], [3.9, 3.19, 21.71], [3.92, 5.98, 21.71], [1.5, 7.32, 21.71], [1.56, 1.86, 21.71], [-1.56, 2.24, 1.19], [0.72, 3.61, 1.19], [3.18, 2.24, 1.19], [5.48, 3.6, 1.2], [0.79, 6.37, 1.19], [-4.02, 3.6, 1.19], [-0.44, 1.53, 3.31], [-0.39, 4.35, 3.33], [-2.83, 5.68, 3.32], [4.37, 4.31, 3.33], [1.91, 5.66, 3.33], [-5.14, 4.33, 3.3], [6.75, 4.33, 5.46], [1.92, 1.57, 5.42], [-2.75, 4.33, 5.41], [-0.47, 5.68, 5.51], [2.01, 4.35, 5.48], [4.29, 5.65, 5.44], [-6.37, 3.66, 7.6], [0.81, 2.24, 7.55], [-1.6, 3.6, 7.55], [-1.6, 6.48, 7.76], [3.16, 3.53, 7.72], [-3.89, 2.4, 7.53], [2.89, 5.2, 9.51], [-4.17, 3.66, 9.67], [-1.77, 2.27, 9.6], [3.12, 2.03, 9.77], [0.67, 4.91, 10.08]]}, "notes_on_the_results": {"doubts": ["For S in place of Si, with one Si vacancy, at the interface: in RPBE+D4, the program warns that its dispersion energy at its highest point along [110] may not compare with other structures'.", "For S in place of Si, with one Si vacancy, at the interface: in RPBE+D4, the program warns that its dispersion energy at its highest point along the normal to [110] may not compare with other structures'."]}, "run_times": ["r²SCAN+rVV10 stresses of the perfect crystal, for its lattice, in the DFT code (6 atoms): 131 s on 16 vCPUs (AMD EPYC).", "search for forms and paths on the learned potential PET-MAD (110 atoms): 3,410 s on 16 vCPUs (AMD EPYC).", "r²SCAN+rVV10 relaxations of forms, paths and saddles in the DFT code, 13 runs (110 atoms): 12 to 206 s each on one H100.", "force constants on the learned potential PET-MAD, from which DFT's optimiser starts, 9 runs (110 atoms): 34 to 372 s each on 8 vCPUs (AMD EPYC, Intel Xeon).", "search for forms and paths on the learned potential PET-MAD, 14 runs (95 to 110 atoms): 3 to 664 s each on 8 vCPUs (AMD EPYC, Intel Xeon).", "r²SCAN+rVV10 single point, with a search for lower electronic states, in the DFT code, 15 runs (95 to 111 atoms): 269 to 1,285 s each on 8 vCPUs (AMD EPYC, AMD EPYC 9755).", "rev-vdW-DF2 stresses of the perfect crystal, for its lattice, in the DFT code (6 atoms): 64 s on 16 vCPUs (AMD EPYC).", "rev-vdW-DF2 single point, with a search for lower electronic states, in the DFT code, 8 runs (95 to 111 atoms): 187 to 359 s each on 8 vCPUs (AMD EPYC, AMD EPYC 9755).", "RPBE+D4 stresses of the perfect crystal, for its lattice, in the DFT code (6 atoms): 67 s on 16 vCPUs (AMD EPYC).", "RPBE+D4 single point, with a search for lower electronic states, in the DFT code, 8 runs (95 to 111 atoms): 155 to 343 s each on 8 vCPUs (AMD EPYC, AMD EPYC 9755).", "r²SCAN+rVV10 relaxations of forms, paths and saddles in the DFT code, 12 runs (95 atoms): 129 to 515 s each on 8 vCPUs (AMD EPYC 9755)."]}